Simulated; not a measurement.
{"reaction": "Pt(CH3)2(CO)2 + CH3 → Pt(CH2)(CH3)(CO)2 + CH4", "what": "Abstraction in the gas: CH3 takes H from C.", "about": "One reaction of two uncharged molecules in the gas. The first is a precursor for atomic layer or chemical vapour deposition, a fragment of one or the product of its earlier exchanges, and the other a co-reactant, etchant, by-product or radical that it may meet. Such reactions run where doses overlap, and are only analogues of those on a surface. The reaction was listed by rule, so the same pair may react faster in another way, and its molecules may never have been made. Each is taken as a monomer, though some, such as BH3 and many of Al's, dimerise. Formulas show which atoms are joined, and no multiple bonds.", "method": {"program": "PySCF 2.15.1, in Gaussian basis sets with density fitting. Elements beyond Kr have scalar-relativistic core potentials, and lighter ones no relativity.", "search": "The learned potential OrbMol-v2 searched each molecule's shapes, conformers and spins. It sought the path from random guesses with the bonds half made, and by drawing the free molecules together, and followed each saddle down on both sides. Isomers of one complex are taken to interconvert freely.", "structures": "The lowest few forms of each molecule and the lowest path's saddles were relaxed in ωB97X-D3(BJ), in def2-TZVP with def2-SVP on C and H. So were that path's intermediates, and the reactants' complex and the deepest one where the potential binds them by over 34 kJ/mol, in one whole spin. That functional also gave the harmonic vibrations (by finite differences), the dipoles, the Mayer bond orders and the Hirshfeld charges, whose free atoms are spherical, spin-restricted Hartree–Fock ones.", "energies": "Single points on those structures in def2-TZVPD, with no counterpoise correction. ωB97M-V is the main method, and each molecule has the spin that is lowest in it. Open shells are unrestricted, and so is a singlet saddle, pair's complex or molecule with a partly filled d shell, where ωB97X-D3(BJ) finds that lower. Those states were tested for stability only in that functional, from which the others start. The d⁰ molecules of Cr, Ru and Os were tested too, unless a doubt says otherwise, but are taken as open shells only where all four functionals prefer that by 8 kJ/mol or more, since exact exchange favours it. Other singlet molecules are restricted and untested. r²SCAN has no exact exchange, and usually puts barriers too low. Spin–orbit coupling is left out, but for the levels of free O, OH and halogen atoms, which are from separate first-order PBE0 runs in our DFT code.", "CCSD(T)": "On restricted Hartree–Fock orbitals with a frozen core, in def2-TZVPP, plus MP2's change on going to def2-QZVPP. It isn't extrapolated to a complete basis. Transition metals' outer s and p shells, and the d shells of Ga to Br and In to I, are correlated in these valence bases with no counterpoise correction, which overbinds their saddles and complexes (by up to 26 kJ/mol, or 39%, in a few tests in MP2).", "thermal_terms": "Ideal gases at 1 bar, of rigid rotors with unscaled harmonic vibrations, each in one conformer. The entropy of modes under about 100 cm⁻¹ is damped by Grimme's formula. All the methods share these terms.", "rates": "Transition-state theory from the free reactants over each saddle, with Eckart's tunnelling. That is in series with their meeting, as hard spheres 5 Å across, and with the products' parting, by detailed balance with such a meeting (or for a single product, with its falling apart at kT/h). They're forward rates, in the limit of high pressure, with any complex in a steady state. An error of 10 kJ/mol changes one eightfold at 300 °C. The shared entropies' error can be tenfold too, and isn't in the spread."}, "known_errors": ["Against measurements on small molecules, ωB97M-V missed three of our five marks. Its reaction enthalpies are off by 7 kJ/mol on average (8%) in 27 cases with no transition metal, which passed, and by 20 (24%) in 14 with one, which missed. Its 16 rates of abstraction are off threefold on average, which passed. Its 12 other rates are off twentyfold, and their changes between like cases by 106%, which missed. The worst are its only two of transition metals: Ti(NMe2)4 with NH3 is ten million times too slow, for no known reason, and Fe(CO)4 with H2, which changes spin, 20,000 times too fast. Its 20 activation energies are off by 7 kJ/mol (42%), which missed. In that order CCSD(T), which lacks that Ti case, is off by 6%, 16%, elevenfold, eightfold and 21%. Four more cases have no calculated rate. Nearly all the rates are of silanes and germanes, and none is of Mo, W, Ru, Rh or Ir, nor of an exchange between centres, a silylation, an addition to an oxo or a transfer of O.", "In 47 random cases with a rate, most of them small, a separate search from other random starts gave one over ten times higher in 1 (2%), by 300,000 times, and over ten times lower in 2.", "DFT refines only the potential's lowest saddle for a stage, unless that fails. "], "molecules": {"Pt(CH3)2(CO)2": {"spin": "singlet", "reacting_bonds": ["C–H 1.10 Å, order 0.95"], "charges_e": ["Pt +0.27", "C -0.26"], "dipole_D": 1.46, "symmetry_number": 2}, "CH3": {"spin": "doublet", "dipole_D": 0.0, "symmetry_number": 6}, "Pt(CH2)(CH3)(CO)2": {"spin": "doublet", "charges_e": ["Pt +0.25"], "dipole_D": 1.41, "symmetry_number": 1}, "CH4": {"spin": "singlet", "reacting_bonds": ["C–H 1.10 Å, order 1.00"], "dipole_D": 0.0, "symmetry_number": 12}}, "reaction_enthalpy_at_298_K_kJ_mol": {"ωB97M-V": -30.0, "PW6B95-D3(BJ)": -34.7, "PBE0-D3(BJ)": -32.0, "r²SCAN-D4": -32.8, "CCSD(T)": -29.4, "range": "5.3 kJ/mol, 17% of their mean size", "signs": "agree"}, "of_which_zero_point_kJ_mol": 5.5, "reaction_entropy_at_298_K_J_mol_K": -9.9, "ωB97M-V_reaction_free_energy_at_1_bar_kJ_mol": {"100 °C": -26.5, "200 °C": -25.7, "300 °C": -24.9, "400 °C": -24.0}, "paths": [{"whole_spin": "doublet", "tries": 208, "path": "The lowest found. A lower one may exist.", "stages": [{"saddle_between": "the reactants' complex and the products' complex, by descents on the potential, whose saddle is like this one", "imaginary_mode_cm-1": "1754i", "enthalpy_over_the_free_reactants_at_298_K_kJ_mol": {"ωB97M-V": 46.7, "PW6B95-D3(BJ)": 35.1, "PBE0-D3(BJ)": 29.8, "r²SCAN-D4": 28.5, "range": "18.2 kJ/mol, 52% of their mean size", "signs": "agree"}, "of_which_zero_point_kJ_mol": -2.0, "entropy_at_298_K_J_mol_K": -133.8, "parting": ["C–H 1.30 Å, order 0.57"], "forming": ["C–H 1.40 Å, order 0.48"], "charge_on_the_first_reactants_atoms_e": 0.02, "spin_on_them": 0.48, "structure_Å": "Pt 0.00 0.00 0.00; C 0.10 -0.53 -1.99; H -0.12 0.57 -2.65; H 1.10 -0.81 -2.33; H -0.66 -1.22 -2.39; C 1.93 0.72 -0.32; H 1.94 1.32 -1.25; H 2.60 -0.14 -0.47; H 2.34 1.34 0.49; C 0.14 0.62 1.84; O 0.29 0.98 2.90; C -1.79 -0.77 0.05; O -2.82 -1.23 0.02; C -0.32 1.72 -3.42; H -0.19 2.54 -2.69; H -1.35 1.63 -3.80; H 0.44 1.69 -4.20"}], "lowest_complexes_found": [{"what": "the reactants' complex", "enthalpy_over_the_free_reactants_at_298_K_kJ_mol": {"ωB97M-V": -18.3, "PW6B95-D3(BJ)": -17.9, "PBE0-D3(BJ)": -21.7, "r²SCAN-D4": -21.8, "range": "3.9 kJ/mol, 20% of their mean size", "signs": "agree"}, "entropy_at_298_K_J_mol_K": -143.8, "parting": ["C–H 1.10 Å, order 0.95"], "forming": ["C–H 2.88 Å, order 0.00"], "other_bonds_between_the_two": ["Pt–C 2.20 Å, order 0.74"], "charge_on_the_first_reactants_atoms_e": 0.11, "spin_on_them": 0.66}]}], "rates": {"°C": [100, 200, 300, 400], "log10_rate_constant_cm3_per_molecule_and_s": {"ωB97M-V": [-19.0, -17.9, -17.1, -16.5], "PW6B95-D3(BJ)": [-17.4, -16.7, -16.1, -15.6], "PBE0-D3(BJ)": [-16.7, -16.1, -15.6, -15.2], "r²SCAN-D4": [-16.6, -16.0, -15.5, -15.1], "range": [2.4, 1.9, 1.6, 1.4]}, "ωB97M-V_log10_chance_per_collision": [-9.8, -8.8, -8.0, -7.4], "ωB97M-V_limited_at_300_°C_by": "a saddle", "ωB97M-V_tunnelling_factor_at_the_highest_saddle": [11.0, 3.9, 2.5, 1.9]}, "run_times": ["search over shapes, conformers and spins, with the learned potential OrbMol-v2, 4 runs (4 to 13 atoms): 9 to 45 s each on 4 vCPUs (AMD EPYC, Intel Xeon).", "ωB97X-D3(BJ) relaxations and vibrations, and single points in four functionals, in PySCF, 2 runs (12 to 13 atoms): 477 to 703 s each on 8 vCPUs (AMD EPYC).", "ωB97X-D3(BJ) relaxations and vibrations, and single points in four functionals, in PySCF, 2 runs (4 to 5 atoms): 15 to 17 s each on 4 vCPUs (AMD EPYC).", "search for a reaction's path, with the learned potential OrbMol-v2, 2 runs (17 atoms): 401 to 444 s each on 16 vCPUs (AMD EPYC).", "ωB97X-D3(BJ) saddle search and vibrations, and single points in four functionals, in PySCF (17 atoms): 1,561 s on 8 vCPUs (AMD EPYC).", "ωB97X-D3(BJ) relaxation of a complex, its vibrations, and single points in four functionals, in PySCF (17 atoms): 1,446 s on 8 vCPUs (AMD EPYC).", "CCSD(T) in a triple-zeta basis, and MP2 in that and a quadruple-zeta one, in PySCF (13 atoms): 2,012 s on 16 vCPUs (Intel Xeon).", "CCSD(T) in a triple-zeta basis, and MP2 in that and a quadruple-zeta one, in PySCF, 2 runs (4 to 5 atoms): 7 to 11 s each on 4 vCPUs (AMD EPYC).", "CCSD(T) in a triple-zeta basis, and MP2 in that and a quadruple-zeta one, in PySCF (12 atoms): 5,492 s on 32 vCPUs (Intel Xeon)."]}